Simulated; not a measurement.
{"formula": "Sr2Sc2Si2O", "space_group": "I4/mmm", "property": "core-level binding energy in X-ray photoemission", "of": {"line": "Si 2p3/2"}, "method": {"name": "HSE06 without the valence electrons' spin–orbit coupling, with a core electron lifted to the Fermi level on one atom in a supercell of 63 atoms, and the valence electrons relaxed (ΔSCF)", "program": "dft", "known_error": "In our tests without moments, this calculation in HSE06 missed 25 measured lines of B to Ti by 0.45 eV on average, mostly on the low side."}, "notes": ["The energies are the calculation's own, with no measured line to set their scale. In the supercell, the DFT code's search for a lower state of the electrons was off. Satellites, vibrations and surfaces are left out."], "caution": "Some of these results are doubtful; see the notes after them.", "structure": {"cell": {"a": 4.388, "c": 16.301}, "sites": [["Sr", "4e", 0, 0, 0.17], ["Sc", "4c", 0, 0.5, 0], ["Si", "4e", 0, 0, 0.3839], ["O", "2a", 0, 0, 0]], "relaxed_in": "r²SCAN", "starting_structure": "a guess, made by putting other elements into another crystal's structure, and relaxing or resizing it with learned potentials"}, "values": {"binding_energy_from_the_fermi_level_eV": 98.03, "counted_from": "the Fermi level"}, "ground_state": {"method": "r²SCAN", "program": "dft", "energy_above_hull_meV_per_atom": 0, "magnetic_order": "none"}, "notes_on_the_results": {"notes": ["The crystal has few states at the Fermi level, so the lifted electron may raise that level in the supercell, and the energy with it. In r²SCAN such crystals' lines lay up to 0.8 eV above those with the electron taken out.", "The same calculation in plain r²SCAN gives 99.58 eV. Part of that difference is the core's own, and alike in all of the element's crystals.", "The remaining notes are on the crystal's structure and ground state.", "The ground state's bands, in r²SCAN, touch or overlap only slightly, and that functional can close a real gap."]}, "run_times": {"this_property": ["HSE06 single point (7 atoms, 144 k-points): 10 s on 16 vCPUs (AMD EPYC).", "HSE06 ΔSCF core-level binding energy from a ground state and a spin-polarised core-hole run (63 atoms, 16 k-points): 30 min on 32 vCPUs (Intel Xeon).", "r²SCAN single point (7 atoms, 144 k-points): 9 s on 4 vCPUs (Intel Xeon).", "r²SCAN ΔSCF core-level binding energy from a ground state and a spin-polarised core-hole run (63 atoms, 16 k-points): 1.9 min on 16 vCPUs (Intel Xeon).", "Together these used 17 vCPU-hours."]}}